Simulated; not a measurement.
{"formula": "Fr2NaCoH6", "space_group": "P-3m1", "property": "orbital make-up of the electronic states", "method": {"name": "r²SCAN, with Löwdin's projections of the states", "program": "our DFT code", "known_error": "In our tests on 61 crystals, our DFT code and VASP agreed within 0.05 eV on a centre and 1 point on a share nine times in ten, but another choice of orbitals often changes a share by 10 to 60% of itself, and typically moves a centre by 0.1 eV, or by 0.3 for an early metal's d and 0.7 for a metal's p."}, "notes": ["Our DFT code projects the states on free atoms' orbitals, made orthogonal by Löwdin's method, and our own script averages over energy, so counts and shares are approximate.", "A shell's centre is the mean energy of the middle 80% of its filled states, over all its element's atoms, and its marks are the means around their 10% and 90% points. Its count includes its share of the bonds, so a formally empty shell has one too.", "Energies are from the valence-band top, and states are counted down to −12 eV. A shell may have gaps between its marks, so its centre is a mean and needn't be a level. Weight in a distant band can pull a mark far out, and the centre too.", "The shares of the highest filled and the lowest empty state are means over any states that are degenerate with them. Those within 0.3 eV can differ, since a flatter band nearby can outweigh that state.", "The values leave out spin–orbit coupling.", "The remaining notes are on the crystal's structure and ground state.", "Nearly all the compounds of Fr from which the hull is built are copies of like elements' compounds, so a missing competing phase is likelier than usual.", "The gap in r²SCAN is typically 20 to 30% too narrow, by our tests."], "caution": "Some of these results are doubtful; see the notes after them.", "structure": {"cell": {"a": 6.308, "c": 5.397}, "sites": [["Fr", "2d", "1/3", "2/3", 0.2793], ["Na", "1a", 0, 0, 0], ["Co", "1b", 0, 0, 0.5], ["H", "6i", 0.1189, 0.8811, 0.6624]], "relaxed_in": "r²SCAN", "starting_structure": "a guess, made by putting other elements into another crystal's structure, with its cell estimated from like compounds, by learned potentials and a fit to DFT's volumes"}, "values": {"filled_shells": {"Co 3d": {"electrons_per_atom": 7.9, "centre_eV": -0.61, "lower_mark_eV": -2.7, "upper_mark_eV": 0.0}, "H 1s": {"electrons_per_atom": 1.4, "centre_eV": -2.44, "lower_mark_eV": -5.3, "upper_mark_eV": -1.7}}, "shares_within_0.3_eV_of_the_valence_band_top_percent": {"Co 3d": 97, "the rest": 2}, "shares_within_0.3_eV_of_the_conduction_band_bottom_percent": {"Co 3d": 24, "H 1s": 17, "the rest": 59}, "shares_of_the_highest_filled_state_percent": {"Co 3d": 98, "the rest": 2}, "shares_of_the_lowest_empty_state_percent": {"H 1s": 6, "the rest": 94}}, "ground_state": {"method": "r²SCAN", "program": "our DFT code", "energy_above_hull_meV_per_atom": 0, "magnetic_order": "none"}, "notes_on_the_results": {"notes": ["The rest of the states lies in shells that aren't named, such as most elements' outer s, or in no orbital, as between the atoms. At the conduction-band bottom it is so large that the named shells are a poor description. Most metals' empty p shells aren't projected on, so their neighbours' counts and shares take in part of that weight."]}, "run_times": {"this_property": ["Our DFT code, r²SCAN single point with density of states (10 atoms, 5×5×5 k-mesh, 1,100-point k-mesh for the density of states): 5 s on 16 vCPUs (AMD EPYC)."]}}